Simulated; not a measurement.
{"formula": "FrCuScF6", "space_group": "Imma", "property": "magnetic ground state among collinear orders", "method": {"name": "r²SCAN", "program": "dft", "known_error": "On insulators without a U in our tests, it told rightly whether a magnet has a net moment or is an antiferromagnet in 124 of 135, missed measured ordered moments by 0.4 μB on average, and gave an order to 9 of 22 that really have none."}, "notes": ["The moments are spins alone, and a site's is that within a sphere whose radius is about 0.4 of its atom's shortest bond.", "The values with spin–orbit coupling rest on a further run, with no atom moved and the spins started along c. All the others leave it out.", "Nearly all the compounds of Fr from which the hull is built are copies of like elements' compounds, so a missing competing phase is likelier than usual."], "caution": "Some of these results are doubtful; see the notes after them.", "values": {"magnetic_order": "antiferromagnetic", "kind_of_order_is_decided_in_this_method": true, "net_moment_μB_per_formula_unit": 0.0, "site_moments_μB": {"Cu": [0.77, -0.77]}, "with_spin_orbit": {"sizes_of_spin_moments_μB": {"Cu": 0.77}}, "without_it_on_the_same_k_points": {"sizes_of_spin_moments_μB": {"Cu": 0.77}}, "list_of_orders": [{"order": "the ground state's order (spins opposed in all of the Cu–Cu pairs at 3.59 Å and all at 6.66 Å)", "energy_meV_per_magnetic_atom": -34}, {"order": "spins opposed in all of the Cu–Cu pairs at 3.59 Å and half at 6.66 Å", "energy_meV_per_magnetic_atom": -34}, {"order": "spins opposed in all of the Cu–Cu pairs at 3.59 Å and none at 6.66 Å", "energy_meV_per_magnetic_atom": -34}, {"order": "spins opposed in half of the Cu–Cu pairs at 3.59 Å and half at 6.66 Å", "energy_meV_per_magnetic_atom": -16.6}, {"order": "parallel spins", "energy_meV_per_magnetic_atom": 0}]}, "structure": {"cell": {"a": 7.195, "b": 7.713, "c": 10.841}, "sites": [["Fr", "4e", 0, 0.25, 0.6073], ["Cu", "4c", 0.25, 0.25, 0.25], ["Sc", "4a", 0, 0, 0], ["F", "4e", 0, 0.25, 0.3025], ["F", "4e", 0, 0.25, 0.9349], ["F", "16j", 0.2009, 0.0567, 0.1204]], "relaxed_in": "r²SCAN", "starting_structure": "a guess, made by putting other elements into another crystal's structure, with its cell estimated from like compounds, by learned potentials and a fit to DFT's volumes"}, "ground_state": {"method": "r²SCAN", "program": "dft", "energy_above_hull_meV_per_atom": 0}, "notes_on_the_results": {"notes": ["By their coarse meshes of k-points, the list's energies can be several meV off.", "Spins are opposed in all of the Cu–Cu pairs at 3.60 Å. The spins form alternating (101) layers, 3.0 Å apart. The pairs that F bridges at over 140° are Cu–F–Cu at 3.60 Å (145°), all opposed.", "This is the lowest state found from eight collinear starts. The list's distances and energies, per Cu, are from rougher runs with fewer k-points, on the structure relaxed from parallel spins. With the two compared states relaxed and with the full k-points, this state lies 36 meV per Cu below parallel spins. The list leaves out further states, from +0.2 up.", "Without a U, the gap in r²SCAN of a compound with moments on an open d shell can be several times too narrow."]}}